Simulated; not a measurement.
{"property": "nucleation of a metal on a surface: a small cluster, flat against heaped", "metal": "Cu", "atoms": 3, "substrate": "bare bixbyite In₂O₃(111)", "series": ["Cu clusters on bare bixbyite In₂O₃(111), by the number of atoms", "Clusters of 3 atoms on bare bixbyite In₂O₃(111), by the metal", "Clusters of 3 Cu atoms, by the substrate"], "slab": "The slab was cut from the bulk crystal, with 3 trilayers, of which the lowest is held. Its back is bare and relaxed. Its cell has 120 atoms. A metal can give electrons to this oxide's low empty band. Its energies would then depend more on the cell, the k-mesh and any self-trapping, which weren't tested here.", "method": "Plane-wave PAW DFT, with a dipole correction, a 2×2 k-mesh and 0.03 eV of Gaussian smearing, from which the energies are extrapolated to none. r²SCAN+rVV10 (cutoff 570 eV) chose the structures. PBEsol (510 eV) and rev-vdW-DF2 (510 eV) relaxed those again wherever they give a value, with no wider search. All are on r²SCAN+rVV10's lattice. In the DFT code each final energy had a search for lower electronic states with collinear spins, which doesn't try every magnetic order. There is no spin–orbit, zero-point or thermal term, and no vibrations were calculated. The free atom is in each method's lowest state, which needn't be the real atom's.", "search": "The learned potentials PET-MAD-S v1.6.0 and PET-OMat-S v1.0.0 (with D3) and a third one relaxed 370 random, grown and altered starts, and any that split or came within 4.3 Å of its periodic image was dropped. r²SCAN+rVV10 at 450 eV on a 1×1 k-mesh shifted off Γ began to relax 20 of their low structures, and went on with 7, of which 4 had the full settings. A potential also chose some of the relaxations' steps, but every structure here ends on DFT's own forces (at most 0.06 eV/Å, or 0.08 in the other relaxed methods).", "definitions": "A cluster is heaped if an atom sits on top of others, or stands over 1.2 Å above one and clearly further from the slab, so an upright one counts. Any other is called flat, and can be tilted, puckered or even three-dimensional. Either may be a saddle. One under which a bond of the slab has parted counts apart, as reacted. Reactions, alloying and defects weren't searched for. But for their difference, the energies are of the lower of flat and heaped, and a positive binding is a gain.", "known_errors": "This method missed our own marks against measurements. In r²SCAN+rVV10, dimers' binding on metals had a median error of 47% (0.09 eV; always guessing the measured median gives 34%), too strong in 6 of 14, with the right sign in 10 of 11 changes over 0.1 eV. Lone atoms' binding, nearly all on metals, had a median error of 26% (0.53 eV; always guessing the measured median gives 15%), too strong in 21 of 26, with the right sign in 48 of 62 changes over 0.1 eV. Whether the flat cluster of six is the lower gave the observed wetting in 50 of 59 pairs, and wrongly said 'wets' in 9 and 'does not wet' in 0, while guessing that metals alone are wetted gets 50. No nitride, silica or passivated face was among these. A search of twice the effort from another seed, on 25 random pairs of this sort, ended over 0.1 eV lower for 8 of 129 structures and as much higher for 1 (by at most 1.2 eV, or 11% of that one's binding against free atoms). It found 6 forms that the first hadn't, and missed 3. With a denser mesh (and a metal one layer thicker) or a wider sheet, the binding per atom of 12 clusters of four against free atoms moved by at most 0.09 eV (2%). Heaped less flat moved by at most 0.11 eV (10% of its mean size), but for one case whose new search missed the lowest heap, by 2.0 eV.", "doubts": ["Some of these results are doubtful; see the notes after them."], "energies_eV": {"heaped less flat, for the whole cluster (positive if flat is lower)": {"r²SCAN+rVV10": 0.28, "PBEsol": 0.23, "rev-vdW-DF2": 0.07}, "binding per atom, against lone adatoms": {"r²SCAN+rVV10": 0.11, "PBEsol": -0.06, "rev-vdW-DF2": -0.03}, "binding of the last atom, against a lone adatom": {"r²SCAN+rVV10": 0.59, "PBEsol": 0.5, "rev-vdW-DF2": 0.48}, "energy per atom over the bulk metal": {"r²SCAN+rVV10": 1.17, "PBEsol": 1.11, "rev-vdW-DF2": 0.93}, "binding per atom, against free atoms": {"r²SCAN+rVV10": 2.96, "PBEsol": 2.97, "rev-vdW-DF2": 2.66}}, "agreement_on_the_sign": {"heaped less flat, for the whole cluster (positive if flat is lower)": "all 3 methods agree", "binding per atom, against lone adatoms": "the methods disagree"}, "structures_in_r²SCAN+rVV10": {"surface_cell_ang": [[14.32, 0.0], [-7.16, 12.4]], "flat": {"shape": "planar", "raised_atoms": 0, "distances_between_neighbours_ang": [2.3, 2.3, 2.31], "each_atom's_nearest_in_the_slab_ang": ["O 1.87", "O 1.89", "O 1.87"], "heights_over_the_clean_slab's_highest_atom_but_H_ang": [1.66, 1.35, 1.62], "largest_move_of_a_slab_atom_but_H_ang": 0.21, "bader_charge_e": 0.68, "atoms'_Hirshfeld_moments_muB": [0.0, 0.0, 0.0], "moment_of_the_cell_muB": 0.0, "work_function_eV": 4.23, "binding_within_the_cluster_lifted_off_and_frozen_eV": 3.94, "binding_of_that_frozen_cluster_to_the_slab_eV": 4.95, "distance_to_its_periodic_image_ang": 12.0, "atoms_from_its_middle_ang": ["Cu -0.08 -1.33 0.12", "Cu 1.18 0.57 -0.19", "Cu -1.09 0.75 0.08"], "nearest_slab_atoms_ang": ["O -0.27 -2.28 -1.48", "O -2.07 0.84 -1.52", "O 1.92 0.64 -1.93", "In -0.15 1.62 -2.45", "In 1.43 -1.36 -2.70", "In -2.01 -1.18 -2.43"]}, "heaped": {"shape": "planar", "raised_atoms": 1, "distances_between_neighbours_ang": [2.28, 2.28, 2.31], "each_atom's_nearest_in_the_slab_ang": ["O 1.84", "O 1.84", "O 4.10"], "heights_over_the_clean_slab's_highest_atom_but_H_ang": [1.76, 1.76, 3.72], "largest_move_of_a_slab_atom_but_H_ang": 0.13, "bader_charge_e": 0.62, "atoms'_Hirshfeld_moments_muB": [0.0, 0.0, 0.0], "moment_of_the_cell_muB": 0.0, "work_function_eV": 3.89, "binding_within_the_cluster_lifted_off_and_frozen_eV": 3.95, "binding_of_that_frozen_cluster_to_the_slab_eV": 4.66, "distance_to_its_periodic_image_ang": 12.0, "atoms_from_its_middle_ang": ["Cu -1.15 -0.01 -0.66", "Cu 1.15 -0.04 -0.65", "Cu 0.00 0.04 1.31"], "nearest_slab_atoms_ang": ["O 1.76 -0.15 -2.39", "O -1.83 -0.03 -2.37", "In 0.00 0.95 -3.33"]}}, "lone_adatom": {"binding_against_the_free_atom_eV": {"r²SCAN+rVV10": 2.86, "PBEsol": 3.03, "rev-vdW-DF2": 2.69}, "in_r²SCAN+rVV10": {"each_atom's_nearest_in_the_slab_ang": ["O 1.90, O 1.90"], "heights_over_the_clean_slab's_highest_atom_but_H_ang": [0.92], "largest_move_of_a_slab_atom_but_H_ang": 0.39, "bader_charge_e": 0.63, "atoms'_Hirshfeld_moments_muB": [0.0], "moment_of_the_cell_muB": 0.0, "work_function_eV": 4.15}}, "free_atom's_unpaired_electrons": {"r²SCAN+rVV10": 1.0, "PBEsol": 1.0, "rev-vdW-DF2": 1.0, "HSE06+D3(BJ)": 1.0}, "bulk_metal_cohesive_energy_eV": {"r²SCAN+rVV10": 4.14, "PBEsol": 4.08, "rev-vdW-DF2": 3.6}, "clean_slab_in_r²SCAN+rVV10": {"band_edges_from_the_vacuum_on_a_3x3_mesh_through_Gamma_eV": [-6.5, -5.1]}, "other_runs": "Those of the lone adatom, the clean slab and the other references are in this pair's record of two atoms, and each smaller cluster's in its own.", "notes_on_the_results": {"doubts": ["With 2 Cu a reacted structure lies lower in r²SCAN+rVV10, so the intact ones that the energies use are only metastable."]}, "run_times": ["relaxations with a learned potential, and not DFT, 4 runs (123 atoms): 1 to 9 s each on one shared H100.", "search for a cluster's structures on the learned potential PET-MAD-S v1.6.0 (123 atoms): 555 s on 8 vCPUs (Intel Xeon).", "search for a cluster's structures on the learned potential PET-OMat-S v1.0.0 (123 atoms): 323 s on 8 vCPUs (Intel Xeon).", "r²SCAN+rVV10 points of a first look at a cluster, in the DFT code, 12 runs (123 atoms): 237 to 512 s each on 8 vCPUs (AMD EPYC, AMD EPYC 9755, Intel Xeon).", "r²SCAN+rVV10 points of a first look at a cluster (first steps chosen on PET-MAD-S v1.6.0, corrected to them), in the DFT code, 4 runs (123 atoms): 392 to 569 s each on 8 vCPUs (AMD EPYC 9755, Intel Xeon).", "r²SCAN+rVV10 points of a first look at a cluster (first steps chosen on PET-OMat-S v1.0.0, corrected to them), in the DFT code, 4 runs (123 atoms): 396 to 587 s each on 8 vCPUs (AMD EPYC 9755, Intel Xeon).", "r²SCAN+rVV10 points that relax a cluster, in the DFT code, 4 runs (123 atoms): 122 to 295 s each on 8 vCPUs (Intel Xeon).", "r²SCAN+rVV10 points that relax a cluster (first steps chosen on PET-MAD-S v1.6.0, corrected to them), in the DFT code (123 atoms): 104 s on 8 vCPUs (AMD EPYC 9755).", "r²SCAN+rVV10 points that relax a cluster, with the search for lower states (first steps chosen on PET-OMat-S v1.0.0, corrected to them), in the DFT code (123 atoms): 828 s on 16 vCPUs (AMD EPYC).", "r²SCAN+rVV10 points that relax a cluster, with the search for lower states (first steps chosen on PET-MAD-S v1.6.0, corrected to them), in the DFT code, 2 runs (123 atoms): 1,340 to 1,516 s each on 16 vCPUs (AMD EPYC 9755, Intel Xeon).", "r²SCAN+rVV10 points that relax a cluster, with the search for lower states, in the DFT code (123 atoms): 1,676 s on 16 vCPUs (Intel Xeon 6975P-C).", "PBEsol points that relax a cluster, with the search for lower states (first steps chosen on PET-OMat-S v1.0.0, corrected to them), in the DFT code (123 atoms): 495 s on 16 vCPUs (AMD EPYC).", "rev-vdW-DF2 points that relax a cluster, with the search for lower states (first steps chosen on PET-OMat-S v1.0.0, corrected to them), in the DFT code (123 atoms): 622 s on 16 vCPUs (Intel Xeon 6975P-C).", "r²SCAN+rVV10 single points of a cluster lifted off its slab, with the search for lower states, in the DFT code, 2 runs (3 atoms): 196 to 263 s each on 8 vCPUs (AMD EPYC 9755).", "PBEsol points that relax a cluster, with the search for lower states (first steps chosen on PET-MAD-S v1.6.0, corrected to them), in the DFT code (123 atoms): 515 s on 16 vCPUs (Intel Xeon 6975P-C).", "rev-vdW-DF2 points that relax a cluster, with the search for lower states (first steps chosen on PET-MAD-S v1.6.0, corrected to them), in the DFT code (123 atoms): 567 s on 16 vCPUs (Intel Xeon 6975P-C)."]}